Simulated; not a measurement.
{"title": "Diffusion of Cr through C49 TiSi₂, as an interstitial", "series": ["Cr in silicides, between the sites", "Guests in C49 TiSi₂, between the sites"], "method": "Plane-wave PAW DFT in our DFT code, in a neutral periodic cell of the ideal crystal, of fixed size, at 0 K, with no zero-point energy or spin–orbit coupling. The learned potential PET-OMat-S 1.0 proposed starting structures, and gives none of the values. r²SCAN relaxed them with quicker settings: a 2×2×2 k-mesh, a smearing of 0.2 eV, coarser grids, larger cores for a host's late metals, and plane waves that fade out around 390 eV. r²SCAN's energies are single points at those structures, on a 5×5×5 mesh (interpolated from a coarser one) with that cutoff at 510 eV and a search for lower electronic and magnetic states, and are extrapolated from a smearing of 0.1 eV to none. PBEsol, RPBE and optB86b-vdW gave single points on the coarse mesh, with spin only where r²SCAN has moments and with those structures stretched to each one's own lattice, and take r²SCAN's correction for the mesh.", "search": "The potential found 20 forms and tried 88 paths between them. r²SCAN then made 23 relaxations, screened the saddles that could matter by single points, and made 11 climbing-image elastic bands, from bent starts. No saddle's vibrations were calculated. The search lets the guest push out a host atom that stays near, but adds no other defect to the ideal crystal. This is diffusion through the perfect lattice, while in a real film grain boundaries are often much faster.", "definitions": "The migration barrier is the highest saddle of the lowest path found on which the guest can travel without end, over the defect's lowest form. The highest saddle over the guest's own element is the solution energy plus the barrier. The guest comes from body-centred cubic Cr, begun antiferromagnetic, whose atoms' moments, in μB, are 2.5 in r²SCAN, 0.0 in PBEsol, 1.4 in RPBE and 0.8 in optB86b-vdW. A relaxation volume is by how much the defect would swell the crystal at a fixed shape (which the bulk modulus also assumes), and directions are on the conventional cell's three axes.", "known_errors": "Interstitials' barriers in compounds haven't been checked against measurements. In tests, a final mesh 1.6 times as dense moved 9 barriers by 0.01 eV on average (0.4% of their size, and 0.03 eV at most), and 21 vacancies' formation energies by 0.03 eV on average (1.4% of their size, and 0.13 eV at most). Cells of twice the size moved 14 barriers by 0.09 eV on average (3.0% of their size, and 0.39 eV at most), and 12 vacancies' formation energies by 0.07 eV on average (2.3% of their size, and 0.29 eV at most). VASP in our DFT code's place moved 7 barriers by 0.01 eV on average (0.3% of their size, and 0.02 eV at most), and 4 vacancies' formation energies by 0.01 eV on average (0.3% of their size, and 0.02 eV at most). The search can miss a lower path or form. Of 53 routes that a test searched again, twice as hard and with other potentials, 4 ended with a saddle or a resting form over 0.1 eV lower, and 2 with one that much higher, by up to 23% of the barrier. ", "host": {"name": "C49 TiSi₂", "structure": "ZrSi₂ type (C49)", "space_group": "Cmcm (63)", "r²SCAN lattice constants, Å": [3.527, 13.514, 3.565], "r²SCAN bulk modulus, GPa": 139, "supercell": "120 sites, at least 13.2 Å from their images", "formation energy, eV per atom": {"r²SCAN": -0.55, "PBEsol": -0.67, "RPBE": -0.52, "optB86b-vdW": -0.57}, "r²SCAN mean Bader charges, e": {"Ti": 1.25, "Si": -0.62}, "r²SCAN chemical potentials, in eV from the pure elements'": {"Ti-rich (where Si vacancies cost nothing)": {"Ti": -0.25, "Si": -0.7}, "Si-rich": {"Ti": -1.66, "Si": 0.0}}}, "values": {"migration barrier, eV": {"r²SCAN": 3.13, "PBEsol": 3.33, "RPBE": 3.14, "optB86b-vdW": 3.29}, "solution energy, eV": {"r²SCAN": 2.09, "PBEsol": 1.99, "RPBE": 1.71, "optB86b-vdW": 1.83}, "highest saddle over the guest's own element, eV": {"r²SCAN": 5.22, "PBEsol": 5.32, "RPBE": 4.85, "optB86b-vdW": 5.11}, "directions": "That barrier is for travel within the (0 1 0) plane or any equivalent.", "migration barrier in all three dimensions (an upper bound), eV": {"r²SCAN": 4.02, "PBEsol": 3.72, "RPBE": 3.8, "optB86b-vdW": 3.68}, "agreement": "r²SCAN, PBEsol, RPBE and optB86b-vdW put the migration barrier from 3.13 to 3.33 eV, a spread of 6% of r²SCAN's value."}, "rates": {"about": "Each is log₁₀ of a rate in s⁻¹, as ν exp(−E/kT) with that functional's energy. ν is 7.5 THz, the frequency in a sine-shaped well of the limiting hop's r²SCAN height, length and mass. That leaves out the entropy and the number of equivalent hops, which can add two or more decades, and an error of 0.1 eV is 0.75 decades at 400 °C.", "one interstitial's passages over the highest saddle": {"100 °C": {"r²SCAN": -29.4, "PBEsol": -32.1, "RPBE": -29.5, "optB86b-vdW": -31.5}, "400 °C": {"r²SCAN": -10.6, "PBEsol": -12.1, "RPBE": -10.6, "optB86b-vdW": -11.7}, "800 °C": {"r²SCAN": -1.8, "PBEsol": -2.8, "RPBE": -1.9, "optB86b-vdW": -2.6}}}, "the lowest form, in r²SCAN": {"form": "The guest lies off the sites, 1.88 Å from the nearest.", "guest's nearest atoms' distances, Å": {"Si": [2.17, 2.17, 2.17, 2.17, 2.19], "Ti": [2.59]}, "guest's Bader charge, e": -0.47, "guest's Bader volume, Å³": 11.6, "guest's moment, μB": 0.0, "relaxation volume, Å³": 20.8, "atoms around the guest (x y z from it, Å)": "Si 2.05 -0.71 0.00; Si -2.05 -0.71 0.00; Si 0.00 -0.75 2.04; Si 0.00 -0.75 -2.04; Si 0.00 2.19 0.00; Ti 0.00 -2.59 0.00; Ti 1.76 1.30 1.80; Ti 1.76 1.30 -1.80; Ti -1.76 1.30 -1.80; Ti -1.76 1.30 1.80"}, "the highest saddle, in r²SCAN": {"on a hop in which": "an atom of Si moves 1.95 Å and the guest moves 1.78 Å", "guest's nearest atoms' distances, Å": {"Si": [2.24, 2.27, 2.34, 2.38, 2.69], "Ti": [2.54, 2.62, 2.79]}, "guest's moment, μB": 2.14, "relaxation volume, Å³": 22.4, "guest's moment in the other methods, μB": {"PBEsol": 0.78, "RPBE": 1.5, "optB86b-vdW": 1.13}, "atoms around the guest (x y z from it, Å)": "Si 0.94 0.69 1.92; Si -0.90 1.34 -1.60; Si 0.84 -2.18 -0.08; Si 1.17 0.51 -2.01; Ti -0.85 -1.51 1.85; Ti -0.88 -1.44 -2.00; Si 2.63 0.56 -0.04; Ti 0.90 2.64 -0.12; Si -2.46 0.54 1.60; Si -2.52 -1.92 -0.07; Ti 2.64 -1.41 1.72"}, "path": {"about": "Energies here are r²SCAN's with the quicker settings, over form A, which is the lowest with the final ones. These hops can be repeated without end, and each round advances the guest by 3.53 Å along [1 0 0] on average.", "forms": {"A": {"energy, eV": 0.0, "form": "The guest lies off the sites, 1.88 Å from the nearest."}, "B": {"energy, eV": 2.22, "form": "The guest is on a site of Si, 0.43 Å from its centre. An atom of Si (2.2 Å from the guest) lies off the sites, 2.18 Å from an atom of Si."}}, "hops": [{"from": "A", "to": "B", "in which": "an atom of Si moves 1.95 Å and the guest moves 1.78 Å", "top, eV": 3.13}, {"from": "B", "to": "A", "in which": "an atom of Si moves 1.95 Å and the guest moves 1.78 Å", "top, eV": 3.13}]}, "run_times": ["r²SCAN relaxation of the perfect supercell, in our DFT code (120 atoms): 64 s on 16 vCPUs (AMD EPYC).", "r²SCAN single points at the full cutoff, on the fine mesh with a search for lower electronic states, and on the coarse mesh, in our DFT code, 6 runs (120 to 121 atoms): 28 to 51 s each on one H100.", "single points in PBEsol, RPBE, optB86b-vdW, in our DFT code, 2 runs (120 to 121 atoms): 10 to 92 s each on one H100.", "relaxations of a reference crystal or molecule in each functional, in our DFT code, 8 runs (2 to 8 atoms): 6 to 86 s each on 8 vCPUs (AMD EPYC).", "a search for forms and paths with the learned potential PET-OMat-S 1.0, which only proposes structures (121 atoms): 812 s on 8 vCPUs (Intel Xeon).", "a stretch of the search for the lowest path, which is many r²SCAN relaxations and elastic bands, in our DFT code (121 atoms): 1,083 s on one H100."]}